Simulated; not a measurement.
{"series": "Selective deposition: HfCp(NMe₂)₃ [(cyclopentadienyl)tris(dimethylamido)hafnium] on a layer of MeSH [methanethiol] on each surface", "what_changes": "the surface", "about": "These values are gathered from the members' own records, and the series may have further members that aren't given here. A pair of members is compared in the methods that have both. The methods disagree on it if two put it in opposite orders, each by more than any stated margin, and it's otherwise too close to tell if one is within that margin. Signs are counted likewise. A percentage is null where the mean size is within the margin. Agreement between methods doesn't show that they're right.", "quantities": [{"quantity": "the whole precursor's adsorption energy on the full layer, in eV", "methods_and_checks": ["Plane-wave PAW DFT on slabs in the DFT code. Learned potentials proposed the structures, r²SCAN+rVV10 converged them, and any other method is a single point on those. Energies have no zero-point terms. Each member has the fastest of its searched reactions, by transition-state theory at 250 °C and 10 Pa, so the sort can change along the series. A product can fall back until its by-product leaves, or until a further step uses it up, which is assumed to take a second. An H atom that splits off an arriving molecule on a metal is assumed not to return. The layer is one packing in a small periodic cell, on an ideal slab, and a missing molecule repeats in every cell. A real layer has a range of gaps, and boundaries and dirt, and can spread aside to make room. A co-reactant can also change it, as by hydrolysing a silane's remaining ligands. So these numbers don't say whether a real film grows. No barrier in a layer has been checked against a measurement. Forty cases on layers were searched again, from another seed and with twice the effort. In r²SCAN+rVV10, 76 bound states moved by 0.06 eV on average (5% of the binding), and three were lower by 0.2 to 0.9 eV. 126 reactions' tops moved by 0.15 eV (13% of their mean distance from the gas's level): 12 were lower by 0.2 to 1.3 eV, and 14 higher by 0.2 to 1.0. So the fastest rate at 250 °C moved over a hundredfold on 17 of 75 faces. Both searches share their potentials and their rules for sites, and can miss the same path. These are calculated steps on ideal slabs, and no forecast of whether or where a film grows, even where the methods agree. A rule that we built on such steps called 22 of 50 published cases of selective deposition rightly (44%), where always saying “no selectivity” gets 25."], "members": [{"member": "bare Cu(111)", "r²SCAN+rVV10": -0.75, "rev-vdW-DF2": -0.63, "optB88-vdW": -0.93}, {"member": "bare Ru(0001)", "r²SCAN+rVV10": -0.7, "rev-vdW-DF2": -0.55, "optB88-vdW": -0.83}, {"member": "bare W(110)", "r²SCAN+rVV10": -0.75, "rev-vdW-DF2": -0.63, "optB88-vdW": -0.9}]}, {"quantity": "the energy of the fastest reaction's top on the full layer, from the reactants, in eV", "methods_and_checks": ["Plane-wave PAW DFT on slabs in the DFT code. Learned potentials proposed the structures, r²SCAN+rVV10 converged them, and any other method is a single point on those. Energies have no zero-point terms. Each member has the fastest of its searched reactions, by transition-state theory at 250 °C and 10 Pa, so the sort can change along the series. A product can fall back until its by-product leaves, or until a further step uses it up, which is assumed to take a second. An H atom that splits off an arriving molecule on a metal is assumed not to return. The layer is one packing in a small periodic cell, on an ideal slab, and a missing molecule repeats in every cell. A real layer has a range of gaps, and boundaries and dirt, and can spread aside to make room. A co-reactant can also change it, as by hydrolysing a silane's remaining ligands. So these numbers don't say whether a real film grows. No barrier in a layer has been checked against a measurement. Forty cases on layers were searched again, from another seed and with twice the effort. In r²SCAN+rVV10, 76 bound states moved by 0.06 eV on average (5% of the binding), and three were lower by 0.2 to 0.9 eV. 126 reactions' tops moved by 0.15 eV (13% of their mean distance from the gas's level): 12 were lower by 0.2 to 1.3 eV, and 14 higher by 0.2 to 1.0. So the fastest rate at 250 °C moved over a hundredfold on 17 of 75 faces. Both searches share their potentials and their rules for sites, and can miss the same path. These are calculated steps on ideal slabs, and no forecast of whether or where a film grows, even where the methods agree. A rule that we built on such steps called 22 of 50 published cases of selective deposition rightly (44%), where always saying “no selectivity” gets 25."], "members": [{"member": "bare Cu(111)", "note": "HfCp(NMe₂)₃ → C₁₁H₂₂HfN₃* + H*, by C–H scission. Somewhere on its path inhibitors have moved across the face, with no barrier calculated for that. Somewhere on its path other bonds changed too, or an inhibitor was pushed up.", "r²SCAN+rVV10": 1.45, "rev-vdW-DF2": 1.59, "optB88-vdW": 1.33}, {"member": "bare Ru(0001)", "note": "HfCp(NMe₂)₃ → C₁₁H₂₂HfN₃* + H*, by C–H scission. Its product has a HfC₁₁H₂₂N₃ with no bond to the face or the layer. Whether that would stay wasn't calculated. Somewhere on its path inhibitors have moved across the face, with no barrier calculated for that.", "r²SCAN+rVV10": 1.01, "rev-vdW-DF2": 1.34, "optB88-vdW": 1.17}, {"member": "bare W(110)", "note": "HfCp(NMe₂)₃ → C₁₁H₂₂HfN₃* + H*, by C–H scission. Its product has a HfC₁₁H₂₂N₃ with no bond to the face or the layer. Whether that would stay wasn't calculated.", "r²SCAN+rVV10": 2.67, "rev-vdW-DF2": 2.98, "optB88-vdW": 2.99}]}, {"quantity": "the whole precursor's adsorption energy on the layer with one molecule missing, in eV", "methods_and_checks": ["Plane-wave PAW DFT on slabs in the DFT code. Learned potentials proposed the structures, r²SCAN+rVV10 converged them, and any other method is a single point on those. Energies have no zero-point terms. Each member has the fastest of its searched reactions, by transition-state theory at 250 °C and 10 Pa, so the sort can change along the series. A product can fall back until its by-product leaves, or until a further step uses it up, which is assumed to take a second. An H atom that splits off an arriving molecule on a metal is assumed not to return. The layer is one packing in a small periodic cell, on an ideal slab, and a missing molecule repeats in every cell. A real layer has a range of gaps, and boundaries and dirt, and can spread aside to make room. A co-reactant can also change it, as by hydrolysing a silane's remaining ligands. So these numbers don't say whether a real film grows. No barrier in a layer has been checked against a measurement. Forty cases on layers were searched again, from another seed and with twice the effort. In r²SCAN+rVV10, 76 bound states moved by 0.06 eV on average (5% of the binding), and three were lower by 0.2 to 0.9 eV. 126 reactions' tops moved by 0.15 eV (13% of their mean distance from the gas's level): 12 were lower by 0.2 to 1.3 eV, and 14 higher by 0.2 to 1.0. So the fastest rate at 250 °C moved over a hundredfold on 17 of 75 faces. Both searches share their potentials and their rules for sites, and can miss the same path. These are calculated steps on ideal slabs, and no forecast of whether or where a film grows, even where the methods agree. A rule that we built on such steps called 22 of 50 published cases of selective deposition rightly (44%), where always saying “no selectivity” gets 25."], "members": [{"member": "bare Cu(111)", "r²SCAN+rVV10": -0.89, "rev-vdW-DF2": -0.77, "optB88-vdW": -1.07}, {"member": "bare Ru(0001)", "r²SCAN+rVV10": -0.78, "rev-vdW-DF2": -0.6, "optB88-vdW": -0.88}, {"member": "bare W(110)", "r²SCAN+rVV10": -0.73, "rev-vdW-DF2": -0.61, "optB88-vdW": -0.87}]}, {"quantity": "the energy of the fastest reaction's top on the layer with one molecule missing, from the reactants, in eV", "methods_and_checks": ["Plane-wave PAW DFT on slabs in the DFT code. Learned potentials proposed the structures, r²SCAN+rVV10 converged them, and any other method is a single point on those. Energies have no zero-point terms. Each member has the fastest of its searched reactions, by transition-state theory at 250 °C and 10 Pa, so the sort can change along the series. A product can fall back until its by-product leaves, or until a further step uses it up, which is assumed to take a second. An H atom that splits off an arriving molecule on a metal is assumed not to return. The layer is one packing in a small periodic cell, on an ideal slab, and a missing molecule repeats in every cell. A real layer has a range of gaps, and boundaries and dirt, and can spread aside to make room. A co-reactant can also change it, as by hydrolysing a silane's remaining ligands. So these numbers don't say whether a real film grows. No barrier in a layer has been checked against a measurement. Forty cases on layers were searched again, from another seed and with twice the effort. In r²SCAN+rVV10, 76 bound states moved by 0.06 eV on average (5% of the binding), and three were lower by 0.2 to 0.9 eV. 126 reactions' tops moved by 0.15 eV (13% of their mean distance from the gas's level): 12 were lower by 0.2 to 1.3 eV, and 14 higher by 0.2 to 1.0. So the fastest rate at 250 °C moved over a hundredfold on 17 of 75 faces. Both searches share their potentials and their rules for sites, and can miss the same path. These are calculated steps on ideal slabs, and no forecast of whether or where a film grows, even where the methods agree. A rule that we built on such steps called 22 of 50 published cases of selective deposition rightly (44%), where always saying “no selectivity” gets 25."], "members": [{"member": "bare Cu(111)", "note": "HfCp(NMe₂)₃ → C₁₁H₂₂HfN₃* + H*, by C–H scission. Its product has a HfC₁₁H₂₂N₃ with no bond to the face or the layer. Whether that would stay wasn't calculated. Somewhere on its path inhibitors have moved across the face, with no barrier calculated for that.", "r²SCAN+rVV10": 0.04, "rev-vdW-DF2": 0.25, "optB88-vdW": -0.01}, {"member": "bare Ru(0001)", "note": "HfCp(NMe₂)₃ → C₁₁H₂₂HfN₃* + H*, by C–H scission. Somewhere on its path inhibitors have moved across the face, with no barrier calculated for that.", "r²SCAN+rVV10": -0.01, "rev-vdW-DF2": 0.22, "optB88-vdW": -0.02}, {"member": "bare W(110)", "note": "HfCp(NMe₂)₃ → C₁₁H₂₂HfN₃* + H*, by C–H scission. Its product has a HfC₁₁H₂₂N₃ with no bond to the face or the layer. Whether that would stay wasn't calculated.", "r²SCAN+rVV10": 1.62, "rev-vdW-DF2": 1.8, "optB88-vdW": 1.67}]}]}